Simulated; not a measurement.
{"formula": "Zr6AlS2", "space_group": "Pnnm", "property": "orbital make-up of the electronic states", "method": {"name": "r²SCAN, with Löwdin's projections of the states", "program": "our DFT code", "known_error": "In our tests on 61 crystals, our DFT code and VASP agreed within 0.05 eV on a centre and 1 point on a share nine times in ten, but another choice of orbitals often changes a share by 10 to 60% of itself, and typically moves a centre by 0.1 eV, or by 0.3 for an early metal's d and 0.7 for a metal's p."}, "notes": ["Our DFT code projects the states on free atoms' orbitals, made orthogonal by Löwdin's method, and our own script averages over energy, so counts and shares are approximate.", "A shell's centre is the mean energy of the middle 80% of its filled states, over all its element's atoms, and its marks are the means around their 10% and 90% points. Its count includes its share of the bonds, so a formally empty shell has one too.", "Energies are from the Fermi level, and states are counted down to −17 eV. A shell may have gaps between its marks, so its centre is a mean and needn't be a level. Weight in a distant band can pull a mark far out, and the centre too.", "Densities of states are of both spins, and are converged to about 5%, except beside narrow peaks and in dips. Those at the Fermi level are averaged over about 0.1 eV, so beside a steep edge they take in its tail.", "The rest of the states lies in shells that aren't named, such as most elements' outer s, or in no orbital, as between the atoms. Most metals' empty p shells aren't projected on, so their neighbours' counts and shares take in part of that weight."], "values": {"filled_shells": {"Zr 4d": {"electrons_per_atom": 3.1, "centre_eV": -1.69, "lower_mark_eV": -5.7, "upper_mark_eV": -0.3}, "Al 3p": {"electrons_per_atom": 2.4, "centre_eV": -1.95, "lower_mark_eV": -3.7, "upper_mark_eV": -0.6}, "S 3p": {"electrons_per_atom": 4.5, "centre_eV": -5.71, "lower_mark_eV": -6.7, "upper_mark_eV": -4.1}}, "states_at_the_fermi_level_per_eV_per_atom": 0.55, "mean_states_per_eV_per_atom_in_ranges_from_the_fermi_level": {"−1.5 to 0 eV": 0.97, "−0.3 to 0 eV": 0.84, "0 to 0.3 eV": 0.62, "0 to 1.5 eV": 0.58}, "shares_at_the_fermi_level_percent": {"Zr 4d": 89, "Al 3p": 3, "S 3p": 2, "the rest": 6}, "states_at_the_fermi_level_per_eV_per_atom_of_its_element": {"Zr 4d": 0.72, "Al 3p": 0.16, "S 3p": 0.043}}, "structure": {"cell": {"a": 12.738, "b": 15.464, "c": 3.598}, "sites": [["Zr", "4g", 0.0251, 0.1091, 0], ["Zr", "4g", 0.0788, 0.5751, 0], ["Zr", "4g", 0.3148, 0.7154, 0], ["Zr", "4g", 0.3494, 0.4726, 0], ["Zr", "4g", 0.3787, 0.9161, 0], ["Zr", "4g", 0.4079, 0.2462, 0], ["Al", "4g", 0.2552, 0.0887, 0], ["S", "4g", 0.0585, 0.2894, 0], ["S", "4g", 0.186, 0.8488, 0]], "relaxed_in": "r²SCAN", "starting_structure": "a guess, made by putting other elements into another crystal's structure, and relaxing or resizing it with learned potentials"}, "ground_state": {"method": "r²SCAN", "program": "our DFT code", "energy_above_hull_meV_per_atom": 0, "magnetic_order": "none"}, "notes_on_the_results": {"notes": ["Within 1.5 eV of the Fermi level the density of states, per eV and atom and averaged over about 0.1 eV, is highest (1.17) at −1.20 eV. It stays above half of that from −2.23 to −0.03 eV, which reaches beyond those 1.5 eV. Within 1.5 eV of the Fermi level it is lowest (0.43) at +0.80 eV."]}, "run_times": {"this_property": ["Our DFT code, r²SCAN single point with density of states (36 atoms, 90 k-points, 540-point k-mesh for the density of states): 6.9 min on 16 vCPUs (Intel Xeon)."]}}